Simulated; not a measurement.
{"material": "Fm-3m Rh(111) on Pnma Sb₂Se₃(100)", "family": "metals on semiconductors and insulators", "design": {"substrate": "Sb2Se3", "film": "Rh", "fit": 1}, "method": "One abrupt interface between two stoichiometric slabs in vacuum, at 0 K, with the film strained to the substrate. Each crystal was relaxed beforehand in r²SCAN+rVV10 in VASP. The learned potential PET-MAD ranked its faces and endings, and with D3 chose the arrangement, and but for a ferromagnet set the film's thinning and inner displacements and each slab's far face, which DFT holds as they are. r²SCAN+rVV10 in our DFT code (PAW, 480 eV, dipole correction) relaxed up to 6 Å on each side of the interface, and the same atoms of each slab alone, for up to three pairs of endings. The values are those of the pair with the highest work of separation less what its two cuts cost in the potential. Band edges are those of the unstrained bulk crystals in HSE06, plus any spin–orbit shift from r²SCAN in VASP, lined up by the atoms' potentials in each slab's middle, and followed to the interface along any field there.", "check_against_measurements": {"summary": "The barriers were compared with published measurements on 249 pairs, whatever face was measured and with a pair's two barriers related by its measured gap, and were 0.45 eV off for electrons and 0.53 for holes (root mean square), with the largest misses on wide gaps. Their differences between two substrates under one metal beat predicting none, though for electrons only narrowly without the gaps of over 5 eV, but those between two metals on one substrate didn't: they were 0.44 eV off against 0.38, though 70% of those measured at 0.2 eV or more had the right sign. The works were compared with those of 62 pairs, mostly from liquid drops on ceramics or glass and then raised by 28% (the median by which the solid metals' calculated surface energies exceed their liquids' measured surface tensions), and were 0.76 J/m² too high on average, most of all on nitrides, SiC and diamond, and their differences were worse than predicting none (1.04 against 0.54 J/m²). The dipole is unchecked. Where two metals' barriers were calculated to differ by 0.65 eV or more, the measured difference was typically a third of that, so a ranking of metals is the calculation's, and may not hold in real contacts. The 25 electron barriers that were calculated at 0.6 eV or less, with 1.5 eV or more for holes, were 0.5 eV too low on average. About a fifth of the library was added after this comparison: most of its magnets, ordered alloys and semimetals, every crystal of over 24 atoms, and those with Pr, Nd or a noble gas. Eleven electron barriers with those metals, seven of them Cr's, were then 0.77 eV off, or 0.43 without Cr on BN, which was 2.2 eV too low. Three more were stopped unfinished.", "properties": {"electron barrier": {"bar": "missed, with an error in a change of substrate of 0.63 eV, against a bar of 0.40 and 1.31 for predicting no change", "least_change_taken_as_resolved": "0.65 eV"}, "hole barrier": {"bar": "missed, with an error in a change of substrate of 0.80 eV, against a bar of 0.40 and 1.71 for predicting no change", "least_change_taken_as_resolved": "0.8 eV"}}, "failed": {"a barrier's change between two metals on one substrate": "an error of 0.44 eV, against a bar of 0.40 and 0.38 for predicting no change", "work of separation": "an error in a change of 1.04 J/m², against a bar of 0.45 and 0.54 for predicting no change"}}, "warnings": ["Nothing tests whether the two crystals would react, or whether this interface could be grown. Other faces, endings or oxygen contents can give very different values."], "caution": "Some of these results are doubtful; see the notes after them.", "substrate": {"formula": "Sb2Se3", "space_group": "Pnma", "lattice_lengths_A": [11.993, 3.991, 11.636], "face": "(100)", "cells_in_the_ending": 1, "outer_planes_before_relaxing": "Se, SbSe at 0.9 Å, SbSe at 2.0 Å, SbSe at 3.0 Å", "hse06_gap_eV": 1.34, "spin_orbit_coupling_included": true, "bare_ionisation_energy_eV": 5.47, "bare_electron_affinity_eV": 4.13}, "film": {"formula": "Rh", "space_group": "Fm-3m", "lattice_lengths_A": [3.795, 3.795, 3.795], "face": "(111)", "cells_in_the_ending": 1, "outer_planes_before_relaxing": "Rh, Rh at 2.2 Å", "bare_work_function_eV": 5.24}, "fit": "15 cells of Rh(111) on 2 of Sb₂Se₃(100), with [10-1] along [010], in 92.9 Å² and 170 atoms; the film is strained by +0.1% and −0.8% in the plane and +0.4% along its normal", "values": {"electron_barrier_eV": 0.96, "hole_barrier_eV": 0.38, "work_of_separation_J_per_m2": 2.14, "shortest_distance_across_A": 2.34, "interface_dipole_eV": 0.15}, "standard_errors": {}, "definitions": {"electron_barrier_eV": "The substrate's conduction edge less the Fermi level.", "hole_barrier_eV": "The Fermi level less the substrate's valence edge.", "work_of_separation_J_per_m2": "The energy to part the interface into two relaxed slabs, with the film still strained.", "shortest_distance_across_A": "The shortest distance between an atom of the substrate and one of the film.", "interface_dipole_eV": "How far joining raises the film's levels against the substrate's, from where a common vacuum level puts them."}, "search": ["the learned potential PET-MAD, with D3's dispersion, relaxed 32 placings, and has a work of separation of 2.21 J/m² for this one", "Sb₂Se₃ ends, before relaxing and in one cell of its face, in Se, SbSe at 0.9 Å, SbSe at 2.0 Å, SbSe at 3.0 Å"], "other_endings": [], "bonding": "shortest distance across 2.34 Å (Rh–Se, the film's atom first); contacts within 1.17 times their covalent radii and 0.7 Å of both atoms' shortest: Rh–Se 12.9 per nm² at 2.34–2.59 Å, Rh–Sb 12.9 per nm² at 2.56–3.11 Å", "structure": {"cell_A": [[-7.983, 0.0, 0.0], [-3.991, -11.636, 0.0], [0.0, 0.0, 50.4]], "symbols": "Se Sb Se Se Sb Sb Se Se Sb Se Se Sb Se Se Sb Sb Se Se Sb Se Se Sb Se Se Sb Sb Se Se Sb Se Se Sb Se Se Sb Sb Se Se Sb Se Se Sb Se Se Sb Sb Se Se Sb Se Se Sb Se Se Sb Sb Se Se Sb Se Se Sb Se Se Sb Sb Se Se Sb Se Se Sb Se Se Sb Sb Se Se Sb Se Rh Rh Rh Rh Rh Rh Rh Rh Rh Rh Rh Rh Rh Rh Rh Rh Rh Rh Rh Rh Rh Rh Rh Rh Rh Rh Rh Rh Rh Rh Rh Rh Rh Rh Rh Rh Rh Rh Rh Rh Rh Rh Rh Rh Rh Rh Rh Rh Rh Rh Rh Rh Rh Rh Rh Rh Rh Rh Rh Rh Rh Rh Rh Rh Rh Rh Rh Rh Rh Rh Rh Rh Rh Rh Rh Rh Rh Rh Rh Rh Rh Rh Rh Rh Rh Rh Rh Rh Rh Rh", "substrate_atoms": 80, "positions_from_the_learned_potential_A": [[-6.99, -9.42, 7.32], [-5.0, -11.11, 8.2], [-5.0, -6.36, 8.14], [-6.99, -1.55, 9.32], [-6.99, -7.59, 9.39], [-4.99, -3.76, 10.3], [-4.99, -10.14, 10.57], [-6.99, -5.22, 11.41], [-6.99, -0.42, 11.65], [-4.99, -2.25, 12.47], [-6.99, -8.07, 13.43], [-4.99, -6.26, 14.21], [-4.99, -11.0, 14.42], [-6.99, -4.33, 15.31], [-6.99, -9.64, 15.59], [-4.99, -2.0, 16.31], [-4.99, -7.3, 16.59], [-6.99, -0.63, 17.48], [-6.99, -5.38, 17.69], [-4.99, -3.57, 18.47], [-6.99, -9.39, 19.42], [-4.99, -11.2, 20.2], [-4.99, -6.45, 20.42], [-6.99, -1.49, 21.31], [-6.99, -7.81, 21.59], [-4.99, -3.82, 22.31], [-4.99, -10.15, 22.59], [-6.99, -5.18, 23.48], [-6.99, -0.44, 23.69], [-4.99, -2.25, 24.47], [-6.92, -7.89, 25.29], [-4.92, -6.14, 26.38], [-5.02, -11.21, 26.47], [-6.99, -4.39, 27.76], [-7.01, -9.56, 27.24], [-4.21, -0.78, 30.0], [-5.05, -7.56, 28.61], [-9.83, -9.57, 30.39], [-7.16, -5.87, 30.01], [-4.7, -3.65, 30.33], [-10.98, -9.42, 7.32], [-8.99, -11.11, 8.2], [-8.99, -6.36, 8.14], [-2.99, -1.55, 9.32], [-3.0, -7.59, 9.39], [-8.99, -3.76, 10.3], [-8.98, -10.14, 10.57], [-3.0, -5.22, 11.41], [-3.0, -0.42, 11.65], [-1.0, -2.25, 12.47], [-2.99, -8.07, 13.43], [-8.98, -6.26, 14.21], [-8.98, -11.0, 14.42], [-2.99, -4.33, 15.31], [-10.98, -9.64, 15.59], [-1.0, -2.0, 16.31], [-8.98, -7.3, 16.59], [-2.99, -0.63, 17.48], [-2.99, -5.38, 17.69], [-8.98, -3.57, 18.47], [-10.98, -9.39, 19.42], [-8.98, -11.2, 20.2], [-8.98, -6.45, 20.42], [-2.99, -1.49, 21.31], [-2.99, -7.81, 21.59], [-8.98, -3.82, 22.31], [-8.98, -10.15, 22.59], [-2.99, -5.18, 23.48], [-2.99, -0.44, 23.69], [-1.0, -2.25, 24.47], [-3.01, -7.87, 25.34], [-8.95, -5.81, 26.41], [-9.03, -11.11, 26.4], [-2.92, -4.51, 27.74], [-11.04, -9.62, 27.26], [-7.3, -0.66, 29.88], [-8.91, -7.52, 28.4], [-5.9, -10.4, 30.38], [-2.97, -6.2, 30.05], [-8.92, -2.95, 30.24], [-1.91, -5.24, 43.08], [-3.24, -6.02, 40.93], [-3.24, -4.47, 38.77], [-1.91, -5.24, 36.55], [-3.24, -6.01, 34.39], [-3.24, -4.5, 32.07], [-3.24, -7.57, 43.08], [-4.57, -8.35, 40.93], [-4.57, -6.8, 38.77], [-3.23, -7.57, 36.58], [-4.56, -8.35, 34.43], [-4.56, -6.84, 32.21], [-4.57, -9.9, 43.08], [-5.9, -10.68, 40.93], [-5.9, -9.12, 38.77], [-4.56, -9.9, 36.58], [-5.89, -10.69, 34.43], [-5.88, -9.07, 32.31], [-1.91, -0.59, 43.08], [-3.24, -1.37, 40.93], [-7.23, -11.45, 38.77], [-1.9, -0.6, 36.55], [-3.25, -1.37, 34.38], [-7.19, -11.44, 32.17], [-3.24, -2.92, 43.08], [-4.57, -3.7, 40.93], [-4.57, -2.14, 38.77], [-3.24, -2.92, 36.56], [-4.58, -3.71, 34.41], [-4.58, -2.16, 32.19], [-7.23, -5.24, 43.08], [-8.56, -6.02, 40.93], [-8.56, -4.47, 38.77], [-7.24, -5.25, 36.57], [-8.56, -6.0, 34.4], [-8.58, -4.59, 31.95], [-8.56, -7.57, 43.08], [-9.9, -8.35, 40.93], [-9.89, -6.8, 38.77], [-8.57, -7.58, 36.59], [-9.89, -8.37, 34.44], [-9.87, -6.85, 32.28], [-9.89, -9.9, 43.08], [-11.23, -10.68, 40.93], [-3.24, -9.12, 38.77], [-9.9, -9.92, 36.57], [-11.22, -10.71, 34.35], [-3.25, -9.1, 32.24], [-7.23, -0.59, 43.08], [-0.58, -1.37, 40.93], [-4.57, -11.45, 38.77], [-7.24, -0.6, 36.53], [-0.58, -1.37, 34.34], [-4.54, -11.46, 32.05], [-8.56, -2.92, 43.08], [-1.91, -3.7, 40.93], [-1.91, -2.14, 38.77], [-8.56, -2.92, 36.56], [-1.92, -3.71, 34.36], [-1.93, -2.16, 32.22], [-4.57, -5.24, 43.08], [-5.9, -6.02, 40.93], [-5.9, -4.47, 38.77], [-4.57, -5.25, 36.57], [-5.89, -6.02, 34.42], [-5.95, -4.55, 32.11], [-5.9, -7.57, 43.08], [-7.23, -8.35, 40.93], [-7.23, -6.8, 38.77], [-5.9, -7.57, 36.62], [-7.22, -8.37, 34.47], [-7.22, -6.88, 32.32], [-7.23, -9.9, 43.08], [-8.56, -10.68, 40.93], [-8.56, -9.12, 38.77], [-7.23, -9.91, 36.59], [-8.56, -10.71, 34.39], [-8.52, -9.11, 32.29], [-4.57, -0.59, 43.08], [-5.9, -1.37, 40.93], [-9.89, -11.45, 38.77], [-4.59, -0.6, 36.57], [-5.92, -1.38, 34.3], [-9.86, -11.47, 31.95], [-5.9, -2.92, 43.08], [-7.23, -3.7, 40.93], [-7.23, -2.14, 38.77], [-5.91, -2.92, 36.54], [-7.24, -3.71, 34.34], [-7.27, -2.2, 32.03]], "relaxed_positions_A": [[-6.99, -9.42, 7.32], [-5.0, -11.11, 8.2], [-5.0, -6.36, 8.14], [-6.99, -1.55, 9.32], [-6.99, -7.59, 9.39], [-4.99, -3.76, 10.3], [-4.99, -10.14, 10.57], [-6.99, -5.22, 11.41], [-6.99, -0.42, 11.65], [-4.99, -2.25, 12.47], [-6.99, -8.07, 13.43], [-4.99, -6.26, 14.21], [-4.99, -11.0, 14.42], [-6.99, -4.33, 15.31], [-6.99, -9.64, 15.59], [-4.99, -2.0, 16.31], [-4.99, -7.3, 16.59], [-6.99, -0.63, 17.48], [-6.99, -5.38, 17.69], [-4.99, -3.57, 18.47], [-6.99, -9.39, 19.42], [-4.99, -11.2, 20.2], [-4.99, -6.45, 20.42], [-6.99, -1.49, 21.31], [-6.99, -7.81, 21.59], [-4.99, -3.82, 22.31], [-4.99, -10.15, 22.59], [-6.99, -5.18, 23.48], [-6.99, -0.44, 23.69], [-4.99, -2.25, 24.47], [-7.0, -7.94, 25.3], [-5.05, -6.13, 26.28], [-5.09, -11.22, 26.52], [-7.05, -4.37, 27.67], [-7.1, -9.59, 27.28], [-4.17, -0.72, 30.04], [-5.16, -7.51, 28.55], [-9.8, -9.54, 30.41], [-7.09, -5.98, 29.86], [-4.72, -3.63, 30.35], [-10.98, -9.42, 7.32], [-8.99, -11.11, 8.2], [-8.99, -6.36, 8.14], [-2.99, -1.55, 9.32], [-3.0, -7.59, 9.39], [-8.99, -3.76, 10.3], [-8.98, -10.14, 10.57], [-3.0, -5.22, 11.41], [-3.0, -0.42, 11.65], [-1.0, -2.25, 12.47], [-2.99, -8.07, 13.43], [-8.98, -6.26, 14.21], [-8.98, -11.0, 14.42], [-2.99, -4.33, 15.31], [-10.98, -9.64, 15.59], [-1.0, -2.0, 16.31], [-8.98, -7.3, 16.59], [-2.99, -0.63, 17.48], [-2.99, -5.38, 17.69], [-8.98, -3.57, 18.47], [-10.98, -9.39, 19.42], [-8.98, -11.2, 20.2], [-8.98, -6.45, 20.42], [-2.99, -1.49, 21.31], [-2.99, -7.81, 21.59], [-8.98, -3.82, 22.31], [-8.98, -10.15, 22.59], [-2.99, -5.18, 23.48], [-2.99, -0.44, 23.69], [-1.0, -2.25, 24.47], [-3.07, -7.88, 25.38], [-9.06, -5.75, 26.36], [-9.13, -11.14, 26.42], [-3.02, -4.5, 27.7], [-11.12, -9.64, 27.29], [-7.33, -0.67, 29.95], [-8.95, -7.42, 28.4], [-5.86, -10.31, 30.39], [-3.06, -6.16, 30.07], [-8.85, -2.98, 30.31], [-1.87, -5.16, 43.14], [-3.21, -5.94, 40.99], [-3.2, -4.39, 38.83], [-1.87, -5.16, 36.62], [-3.21, -5.94, 34.45], [-3.23, -4.42, 32.15], [-3.2, -7.49, 43.14], [-4.54, -8.27, 40.99], [-4.53, -6.71, 38.83], [-3.19, -7.49, 36.64], [-4.53, -8.28, 34.47], [-4.53, -6.76, 32.27], [-4.53, -9.81, 43.14], [-5.87, -10.6, 40.99], [-5.86, -9.04, 38.83], [-4.53, -9.81, 36.63], [-5.85, -10.61, 34.46], [-5.85, -8.99, 32.32], [-1.87, -0.51, 43.14], [-3.21, -1.29, 40.99], [-7.19, -11.37, 38.83], [-1.87, -0.51, 36.61], [-3.21, -1.3, 34.42], [-7.15, -11.37, 32.2], [-3.2, -2.83, 43.14], [-4.54, -3.61, 40.99], [-4.53, -2.06, 38.83], [-3.21, -2.83, 36.61], [-4.55, -3.64, 34.46], [-4.55, -2.09, 32.22], [-7.2, -5.16, 43.14], [-8.53, -5.94, 40.99], [-8.52, -4.39, 38.83], [-7.2, -5.17, 36.63], [-8.53, -5.94, 34.46], [-8.54, -4.48, 32.17], [-8.53, -7.49, 43.14], [-9.86, -8.27, 40.99], [-9.86, -6.71, 38.83], [-8.53, -7.49, 36.65], [-9.86, -8.28, 34.48], [-9.84, -6.74, 32.3], [-9.86, -9.81, 43.14], [-11.19, -10.6, 40.99], [-3.2, -9.04, 38.83], [-9.86, -9.83, 36.62], [-11.18, -10.63, 34.4], [-3.21, -9.02, 32.27], [-7.2, -0.51, 43.14], [-0.55, -1.29, 40.99], [-4.53, -11.37, 38.83], [-7.2, -0.51, 36.59], [-0.55, -1.3, 34.4], [-4.52, -11.39, 32.11], [-8.53, -2.83, 43.14], [-1.88, -3.61, 40.99], [-1.87, -2.06, 38.83], [-8.52, -2.83, 36.62], [-1.89, -3.64, 34.42], [-1.91, -2.09, 32.26], [-4.53, -5.16, 43.14], [-5.87, -5.94, 40.99], [-5.86, -4.39, 38.83], [-4.53, -5.17, 36.64], [-5.86, -5.95, 34.46], [-5.92, -4.46, 32.23], [-5.87, -7.49, 43.14], [-7.2, -8.27, 40.99], [-7.19, -6.71, 38.83], [-5.86, -7.49, 36.67], [-7.19, -8.28, 34.5], [-7.2, -6.78, 32.29], [-7.2, -9.81, 43.14], [-8.53, -10.6, 40.99], [-8.52, -9.04, 38.83], [-7.19, -9.82, 36.64], [-8.52, -10.63, 34.43], [-8.49, -9.02, 32.31], [-4.53, -0.51, 43.14], [-5.87, -1.29, 40.99], [-9.86, -11.37, 38.83], [-4.55, -0.5, 36.63], [-5.88, -1.31, 34.37], [-9.83, -11.39, 32.01], [-5.87, -2.83, 43.14], [-7.2, -3.61, 40.99], [-7.19, -2.06, 38.83], [-5.87, -2.83, 36.62], [-7.2, -3.63, 34.43], [-7.23, -2.13, 32.14]], "largest_force_eV_per_A": 0.066}, "notes_on_the_results": {"known_limit": "The crystals have begun to react or mix, which the values include, where atoms have lost at least half of their shortest bonds to their own crystal and are bonded to the other: 1 Se of Sb₂Se₃ (from Sb to Rh). Against measurements of liquid metals on crystals with a gap, this method's works of separation did worse than predicting no change. They are those of ideal, clean faces, and can be many times the measured ones, above all on diamond, SiC and nitrides.", "warnings": ["The interface has rearranged, moving an atom of Se in Sb₂Se₃ by 3.1 Å. The work includes that, and another search could end elsewhere."]}, "run_times": ["structure search with the learned potential PET-MAD and D3 (170 atoms): 356 s on 16 vCPUs (AMD EPYC).", "r²SCAN+rVV10 potentials and edges of a bulk crystal in our DFT code (20 atoms): 27 s on 16 vCPUs (AMD EPYC).", "HSE06 band edges of a bulk crystal in our DFT code (20 atoms): 43 s on 16 vCPUs (AMD EPYC).", "r²SCAN+rVV10 relaxation of a slab in our DFT code, 3 runs (80 to 170 atoms): 65 to 1,667 s each on 16 vCPUs (AMD EPYC, Intel Xeon).", "r²SCAN+rVV10 single point of a slab in our DFT code (170 atoms): 380 s on 60 vCPUs (AMD EPYC).", "r²SCAN+rVV10 single point of a slab in our DFT code, 2 runs (80 to 90 atoms): 121 to 204 s each on 16 vCPUs (AMD EPYC, Intel Xeon)."]}